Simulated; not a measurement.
{"series": "Light impurities in Fe, between the sites", "what_changes": "the guest", "about": "These values are gathered from the members' own records, and the series may have further members that aren't given here. A pair of members is compared in the methods that have both. The methods disagree on it if two put it in opposite orders, each by more than any stated margin, and it's otherwise too close to tell if one is within that margin. Signs are counted likewise. A percentage is null where the mean size is within the margin. Agreement between methods doesn't show that they're right.", "quantities": [{"quantity": "the static solution energy from the guest's element, in eV", "methods_and_checks": [{"for": ["H"], "about": "Calculated in VASP, in an ideal crystal, at RPBE's structures, which began from learned potentials' searches. The other methods are single points. A check against measurements of hydrogen in metals met our marks for the heats of solution, solubilities and vacancies' binding or dissociation energies."}, {"for": ["B", "C", "N"], "about": "Calculated in VASP, in an ideal crystal, at RPBE's structures, which began from learned potentials' searches. The other methods are single points. A check against measurements of B, C, N or O in metals missed our marks for the heats of solution."}, {"for": ["Cl"], "about": "Calculated in VASP, in an ideal crystal, at RPBE's structures, which began from learned potentials' searches. The other methods are single points. We found no sound measurement for this sort of guest and host, so these values are unchecked."}], "members": [{"member": "H", "note": "The guest's element is taken as H₂ gas.", "RPBE": 0.29, "r²SCAN": 0.06, "PBEsol": 0.15}, {"member": "B", "note": "The guest's element is taken as α-rhombohedral B.", "RPBE": 0.72, "r²SCAN": 0.71, "PBEsol": 1.05}, {"member": "C", "note": "The guest's element is taken as diamond, which is not its standard state.", "RPBE": 0.51, "r²SCAN": 0.49, "PBEsol": 0.82}, {"member": "N", "note": "The guest's element is taken as N₂ gas.", "RPBE": 0.32, "r²SCAN": -0.31, "PBEsol": -0.02}, {"member": "Cl", "note": "The guest's element is taken as Cl₂ gas. Its own record lists a doubt.", "RPBE": 4.77, "r²SCAN": 3.75, "PBEsol": 4.64}], "agreement": {"margin": 0.03, "all methods": {"on_each_member's_sign": {"agree": 4, "disagree": 1}, "on_each_pair's_order": {"agree": 9, "disagree": 0, "too_close_to_tell": 1}}, "r²SCAN against RPBE": {"on_each_member's_sign": {"agree": 4, "disagree": 1}, "on_each_pair's_order": {"agree": 9, "disagree": 0, "too_close_to_tell": 1}, "mean_difference": -0.382, "mean_absolute_difference_as_percent_of_the_mean_size": 28.9, "mean_absolute_difference_in_changes_between_members_as_percent_of_their_mean_size": 28.1}, "PBEsol against RPBE": {"on_each_member's_sign": {"agree": 4, "disagree": 0, "too_close_to_tell": 1}, "on_each_pair's_order": {"agree": 9, "disagree": 0, "too_close_to_tell": 1}, "mean_difference": 0.006, "mean_absolute_difference_as_percent_of_the_mean_size": 18.9, "mean_absolute_difference_in_changes_between_members_as_percent_of_their_mean_size": 19.1}}}, {"quantity": "the static migration barrier in the easiest direction, in eV", "methods_and_checks": [{"for": ["H"], "about": "Calculated in VASP, in an ideal crystal, at RPBE's structures, which began from learned potentials' searches. The other methods are single points. A check against measurements of hydrogen in metals missed our marks for the activation energies."}, {"for": ["B", "C", "N"], "about": "Calculated in VASP, in an ideal crystal, at RPBE's structures, which began from learned potentials' searches. The other methods are single points. A check against measurements of B, C, N or O in metals missed our marks for the diffusivities."}, {"for": ["Cl"], "about": "Calculated in VASP, in an ideal crystal, at RPBE's structures, which began from learned potentials' searches. The other methods are single points. We found no sound measurement for this sort of guest and host, so these values are unchecked."}], "members": [{"member": "H", "note": "Its own record lists a doubt.", "RPBE": 0.09, "r²SCAN": 0.09, "PBEsol": 0.09}, {"member": "B", "note": "With vacancies in equilibrium, RPBE has only about 10^-2 of the guests as interstitials at 400 °C.", "RPBE": 0.68, "r²SCAN": 0.72, "PBEsol": 0.62}, {"member": "C", "RPBE": 0.9, "r²SCAN": 1.01, "PBEsol": 0.82}, {"member": "N", "RPBE": 0.77, "r²SCAN": 0.96, "PBEsol": 0.66}, {"member": "Cl", "note": "With vacancies in equilibrium, RPBE has only about 10^-18 of the guests as interstitials at 400 °C. Its own record lists a doubt.", "RPBE": 0.19, "r²SCAN": 0.41, "PBEsol": 0.03}], "agreement": {"margin": 0.03, "all methods": {"on_each_member's_sign": {"agree": 4, "disagree": 0, "too_close_to_tell": 1}, "on_each_pair's_order": {"agree": 9, "disagree": 1}}, "r²SCAN against RPBE": {"on_each_member's_sign": {"agree": 5, "disagree": 0}, "on_each_pair's_order": {"agree": 10, "disagree": 0}, "mean_difference": 0.112, "mean_absolute_difference_as_percent_of_the_mean_size": 21.3, "mean_absolute_difference_in_changes_between_members_as_percent_of_their_mean_size": 26.8}, "PBEsol against RPBE": {"on_each_member's_sign": {"agree": 4, "disagree": 0, "too_close_to_tell": 1}, "on_each_pair's_order": {"agree": 9, "disagree": 1}, "mean_difference": -0.082, "mean_absolute_difference_as_percent_of_the_mean_size": 15.6, "mean_absolute_difference_in_changes_between_members_as_percent_of_their_mean_size": 16.8}}}, {"quantity": "log₁₀ of a lone interstitial's diffusivity in m²/s, in the fastest direction at 400 °C, by transition-state theory with the guest's own vibrations", "methods_and_checks": [{"for": ["H"], "about": "Calculated in VASP, in an ideal crystal, at RPBE's structures, which began from learned potentials' searches. The other methods are single points. A check against measurements of hydrogen in metals missed our marks for the activation energies."}, {"for": ["B", "C", "N"], "about": "Calculated in VASP, in an ideal crystal, at RPBE's structures, which began from learned potentials' searches. The other methods are single points. A check against measurements of B, C, N or O in metals missed our marks for the diffusivities."}, {"for": ["Cl"], "about": "Calculated in VASP, in an ideal crystal, at RPBE's structures, which began from learned potentials' searches. The other methods are single points. We found no sound measurement for this sort of guest and host, so these values are unchecked."}], "members": [{"member": "H", "note": "Its own record lists a doubt.", "RPBE": -7.4, "r²SCAN": -7.4, "PBEsol": -7.4}, {"member": "B", "note": "With vacancies in equilibrium, RPBE has only about 10^-2 of the guests as interstitials at 400 °C.", "RPBE": -11.7, "r²SCAN": -12.1, "PBEsol": -11.3}, {"member": "C", "RPBE": -13.4, "r²SCAN": -14.3, "PBEsol": -12.9}, {"member": "N", "RPBE": -12.8, "r²SCAN": -14.2, "PBEsol": -11.9}, {"member": "Cl", "note": "With vacancies in equilibrium, RPBE has only about 10^-18 of the guests as interstitials at 400 °C. Its own record lists a doubt.", "RPBE": -8.4, "r²SCAN": -10.3, "PBEsol": -7.5}], "agreement": {"margin": 0.3, "all methods": {"on_each_member's_sign": {"agree": 5, "disagree": 0}, "on_each_pair's_order": {"agree": 8, "disagree": 0, "too_close_to_tell": 2}}, "r²SCAN against RPBE": {"on_each_member's_sign": {"agree": 5, "disagree": 0}, "on_each_pair's_order": {"agree": 9, "disagree": 0, "too_close_to_tell": 1}, "mean_difference": -0.92, "mean_absolute_difference_as_percent_of_the_mean_size": 8.6, "mean_absolute_difference_in_changes_between_members_as_percent_of_their_mean_size": 29.3}, "PBEsol against RPBE": {"on_each_member's_sign": {"agree": 5, "disagree": 0}, "on_each_pair's_order": {"agree": 9, "disagree": 0, "too_close_to_tell": 1}, "mean_difference": 0.54, "mean_absolute_difference_as_percent_of_the_mean_size": 5.0, "mean_absolute_difference_in_changes_between_members_as_percent_of_their_mean_size": 14.0}}}]}